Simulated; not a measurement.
{"formula": "BiCm3O3", "space_group": "C2/m", "property": "magnetic ordering temperature, exchange couplings and magnons", "method": {"name": "r²SCAN linear response, with a classical Monte Carlo", "program": "The DFT code and UppASD 6.0.2", "known_error": "Our tests had too few crystals with such spins to give its error."}, "notes": ["The spins are turned slightly, with all the electrons free to relax, and the energy is mapped on E = −Σ J e·e over pairs of unit vectors, so a positive J favours parallel spins.", "The response is on a k-mesh of 60 points, with 292 empty bands and a smearing of 0.05 eV.", "The Curie–Weiss temperature is much rougher than an ordering temperature, and can have the wrong sign where couplings compete.", "With the same couplings, quantum spins S would have mean-field and Curie–Weiss temperatures (S + 1)/S times as large as these classical ones.", "An element's sites are numbered as they come in the structure.", "The remaining notes are on the crystal's structure and ground state.", "Nearly all the compounds of Cm from which the hull is built are copies of like elements' compounds, so a missing competing phase is likelier than usual.", "The ground state's band edges weren't searched for again with spin–orbit coupling, so its gap with that may be too wide. The ground state's two gaps alone don't show whether spin–orbit coupling has inverted the bands.", "With spin–orbit coupling a gap in r²SCAN is usually too narrow, unless the bands are inverted, so it needn't be nearer the real one than the gap without.", "r²SCAN can choose the wrong magnetic order, or give one to a crystal that really has none."], "caution": "Some of these results are doubtful; see the notes after them.", "values": {"neel_temperature_K": null}, "structure": {"cell": {"a": 13.545, "b": 4.002, "c": 12.071, "beta": 118.85}, "sites": [["Bi", "4i", 0.1221, 0, 0.1809], ["Cm", "4i", 0.1521, 0, 0.7042], ["Cm", "4i", 0.371, 0, 0.5996], ["Cm", "4i", 0.3801, 0, 0.0586], ["O", "4i", 0.1593, 0, 0.511], ["O", "4i", 0.1903, 0, 0.9101], ["O", "4i", 0.437, 0, 0.2988]], "relaxed_in": "r²SCAN", "starting_structure": "a guess, made by putting other elements into another crystal's structure, with its cell estimated from like compounds, by learned potentials and a fit to DFT's volumes"}, "ground_state": {"method": "r²SCAN", "program": "dft", "energy_above_hull_meV_per_atom": 0, "magnetic_order": "antiferromagnetic"}, "notes_on_the_results": {"notes": ["Because of the f moments of Cm, none of the figures below is given as a value.", "In this calculation it is an insulator, with a gap of 0.41 eV. That is judged on a k-mesh, between whose points so narrow a gap may close. Its spins are Cm1 6.97, Cm2 6.97 and Cm3 6.98 μB, with what they induce around them. Spin–orbit coupling is left out, and the functional describes the f moments of Cm badly, so what follows may be far from the truth.", "The chief couplings in meV, each with the first atom's number of such neighbours and how their spins lie: Cm2–Cm2 −6.13 (2 at 3.60 Å, half opposed), −4.16 (2 at 4.00 Å, opposed); Cm1–Cm3 −6.43 (2 at 3.69 Å, half opposed), −6.48 (1 at 3.88 Å, opposed); Cm3–Cm3 −6.47 (2 at 3.69 Å, half opposed); Cm1–Cm2 −3.77 (1 at 3.74 Å, opposed), −3.02 (1 at 3.93 Å, parallel), −2.00 (1 at 3.93 Å, opposed); Cm2–Cm3 −3.25 (1 at 3.87 Å, opposed). They are chosen by strength, number and nearness, and the strongest left out is Cm1–Cm1 −3.41 (2 at 4.00 Å, opposed).", "All of one atom's couplings add up to: Cm1 +16.8, Cm2 +15.4, Cm3 +19.4 meV. In such a sum each counts as positive where it favours this order. The model fades them out between 7 and 14 Å, and each sum is of the faded ones, though the chief couplings are given whole. Couplings that aren't listed change these sums markedly. Pairs that the crystal's symmetry relates have different couplings in this order, which no Heisenberg model on a rigid lattice would give. The couplings are therefore averaged, and then add up to: Cm1 +19.5, Cm2 +17.8, Cm3 +20.7 meV. In the model, parallel spins lie 29 meV per spin above this order, with the structure held.", "This order isn't quite stable in the model, but cooling it in UppASD finds nothing that is lower by a thousandth of its energy. That is for the averaged couplings. With those that were calculated, a small turn lowers this order's energy markedly, so a canted state or another order may lie lower.", "In a classical Monte Carlo (UppASD) it orders at 25 K, against 75 K in mean field. Many other orders have almost the same energy, and the order in which the simulated sample began may only be frozen in, so the Monte Carlo's figure is an upper bound. The Curie–Weiss temperature is −147 K for these classical spins.", "Magnons, by UppASD's linear spin-wave theory without anisotropy: their band is 8.5 meV wide, and long waves travel at 2.6 km/s in the fastest direction. The long waves' speed in the slowest direction couldn't be settled.", "Since the couplings that were calculated leave this order far from stable, neither its ordering temperatures nor its magnons count as values.", "In our tests this response put near neighbours' couplings up to about 4 meV too far in favour of the order that it started from. With couplings as weak as these, that can decide whether the order is stable, and raise its temperature and its magnons' energies and speeds.", "The remaining notes are on the crystal's structure and ground state.", "In r²SCAN, a gap as narrow as this crystal's is often half the real one, or less."]}, "run_times": {"this_property": ["r²SCAN single point (28 atoms, 32 k-points, spin-polarised, light settings): 15 s on 16 vCPUs (AMD EPYC).", "r²SCAN single point with exchange couplings (28 atoms, 60 k-points, spin-polarised): 44 min on 32 vCPUs (Intel Xeon).", "UppASD, classical Heisenberg Monte Carlo temperature scan with the model's ground state and spin waves (12 spins and 1,428 couplings per cell, supercells of some thousands of spins): 36 s on 16 vCPUs (Intel Xeon).", "Together these used 24 vCPU-hours."]}}